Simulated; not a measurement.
{"material": "Pm-3m PaIr₃(100) on C2/m Al₂O₃(100)", "family": "metals on semiconductors and insulators", "design": {"substrate": "Al2O3 C2/m", "film": "PaIr3", "fit": 1}, "method": "One abrupt interface between two stoichiometric slabs in vacuum, at 0 K, with the film strained to the substrate. Indices are on the axes of each space group's standard setting. Each crystal was relaxed beforehand in r²SCAN+rVV10 in VASP. The learned potential PET-MAD ranked its faces and endings, and with D3 chose the arrangement, and but for magnetic metals and some other magnets set the film's thinning and inner displacements and each slab's far face, which DFT holds as they are. r²SCAN+rVV10 in our DFT code (PAW, 480 eV, dipole correction) relaxed up to 6 Å on each side of the interface, and the same atoms of each slab alone, for up to three pairs of endings. The values are those of the pair with the highest work of separation less the cost of its two cuts, which is the potential's less what the bare slabs gain in DFT. Band edges are those of the unstrained bulk crystals in HSE06, plus any spin–orbit shift from r²SCAN in VASP, lined up by the atoms' potentials in each slab's middle, and followed to the interface along any field there.", "check_against_measurements": {"summary": "The barriers were compared with published measurements on 249 pairs, whatever face was measured and with a pair's two barriers related by its measured gap, and were 0.45 eV off for electrons and 0.53 for holes (root mean square), with the largest misses on wide gaps. Their differences between two substrates under one metal beat predicting none, though for electrons only narrowly without the gaps of over 5 eV, but those between two metals on one substrate didn't: they were 0.44 eV off against 0.38, though 70% of those measured at 0.2 eV or more had the right sign. The works were compared with those of 62 pairs, mostly from liquid drops on ceramics or glass and then raised by 28% (the median by which the solid metals' calculated surface energies exceed their liquids' measured surface tensions), and were 0.76 J/m² too high on average, most of all on nitrides, SiC and diamond, and their differences were worse than predicting none (1.04 against 0.54 J/m²). The dipole is unchecked. Where two metals' barriers were calculated to differ by 0.65 eV or more, the measured difference was typically a third of that, so a ranking of metals is the calculation's, and may not hold in real contacts. The 25 electron barriers that were calculated at 0.6 eV or less, with 1.5 eV or more for holes, were 0.5 eV too low on average. About a fifth of the library was added after this comparison: most of its magnets, ordered alloys and semimetals, every crystal of over 24 atoms, and those with Pr, Nd or a noble gas. Eleven electron barriers with those metals, seven of them Cr's, were then 0.77 eV off, or 0.43 without Cr on BN, which was 2.2 eV too low. Three more were stopped unfinished.", "properties": {"electron barrier": {"bar": "missed, with an error in a change of substrate of 0.63 eV, against a bar of 0.40 and 1.31 for predicting no change", "least_change_taken_as_resolved": "0.65 eV"}, "hole barrier": {"bar": "missed, with an error in a change of substrate of 0.80 eV, against a bar of 0.40 and 1.71 for predicting no change", "least_change_taken_as_resolved": "0.8 eV"}}, "failed": {"a barrier's change between two metals on one substrate": "an error of 0.44 eV, against a bar of 0.40 and 0.38 for predicting no change", "work of separation": "an error in a change of 1.04 J/m², against a bar of 0.45 and 0.54 for predicting no change"}}, "known_limit": "Against measurements of liquid metals on crystals with a gap, this method's works of separation did worse than predicting no change. They are those of ideal, clean faces, and can be many times the measured ones, above all on diamond, SiC and nitrides. Our DFT code often warns that a k-mesh, which is shifted off Γ, lacks the crystal's symmetry. For 107 bulk crystals with that warning, the HSE06 gaps were within 0.1 eV of VASP's. Its effect on the slabs is untested.", "warnings": ["Nothing tests how far the two crystals would react in time, or whether this interface could be grown. Other faces, endings or oxygen contents can give very different values."], "substrate": {"formula": "Al2O3", "space_group": "C2/m", "lattice_lengths_A": [11.754, 2.903, 5.61], "face": "(100)", "cells_in_the_ending": 1, "outer_planes_before_relaxing": "AlO₂, Al at 0.9 Å, O₂ at 2.0 Å", "on_the_relaxed_bare_face": "each element's outermost atom lies at a depth of 0.0 Å for O and 0.3 Å for Al", "hse06_gap_eV": 6.64, "r2scan_rvv10_gap_without_spin_orbit_coupling_eV": 5.57, "spin_orbit_coupling_included": false, "bare_ionisation_energy_eV": 7.94, "bare_electron_affinity_eV": 1.3}, "film": {"formula": "PaIr3", "space_group": "Pm-3m", "lattice_lengths_A": [4.049, 4.049, 4.049], "face": "(100)", "cells_in_the_ending": 1, "outer_planes_before_relaxing": "Ir₂, PaIr at 2.0 Å", "on_the_relaxed_bare_face": "each element's outermost atom lies at a depth of 0.0 Å for Ir and 1.8 Å for Pa", "note": "The lattice lengths are the unstrained crystal's, and the bare levels the strained film's.", "bare_work_function_eV": 5.18}, "fit": "2 cells of PaIr₃(100) on 2 of Al₂O₃(100), with [01-1] along [001], in 32.6 Å² and 104 atoms; the film is strained by +1.4% and −2.0% in the plane and +0.4% along its normal", "values": {"electron_barrier_eV": 2.49, "hole_barrier_eV": 4.14, "work_of_separation_J_per_m2": 1.03, "shortest_distance_across_A": 2.42, "interface_dipole_eV": 1.39}, "standard_errors": {"work_of_separation_J_per_m2": 0.08, "electron_barrier_eV": 0.19, "hole_barrier_eV": 0.19, "interface_dipole_eV": 0.33, "shortest_distance_across_A": 0.08}, "definitions": {"electron_barrier_eV": "The substrate's conduction edge less the Fermi level.", "hole_barrier_eV": "The Fermi level less the substrate's valence edge.", "work_of_separation_J_per_m2": "The energy to part the interface into two relaxed slabs, with the film still strained.", "shortest_distance_across_A": "The shortest distance between an atom of the substrate and one of the film.", "interface_dipole_eV": "How far joining raises the film's levels against the substrate's, from where a common vacuum level puts them.", "standard_errors": "Rough allowances for tied endings, a field in a slab, charge in r²SCAN's bands or a semimetal's gap on the k-mesh. They aren't statistical, and leave out the method's own error."}, "search": ["the learned potential PET-MAD, with D3's dispersion, relaxed 30 placings of 3 pairs of endings, and has a work of separation of 1.12 J/m² for this one", "Al₂O₃ ends, before relaxing and in one cell of its face, in AlO₂, Al at 0.9 Å, O₂ at 2.0 Å", "PaIr₃ ends, before relaxing and in one cell of its face, in Ir₂, PaIr at 2.0 Å"], "other_endings": ["in the same DFT with PaIr₃ ending in PaIr, Ir₂ at 2.0 Å, which ranks 0.16 J/m² behind: electron barrier 2.12 eV, hole barrier 4.52 eV, dipole +0.72 eV and work of separation 0.88 J/m², with a bare work function of 4.14 eV for PaIr₃ and Pa–O nearest across (its joined cell's furthest atom, of O, moved 0.21 Å)", "in the same DFT with PaIr₃ ending in Ir, PaIr at 2.0 Å (the cut goes through a plane of Ir₂, and leaves it partly filled, with Ir), which ranks 0.19 J/m² behind: electron barrier 2.36 eV, hole barrier 4.27 eV, dipole +0.66 eV and work of separation 1.05 J/m², with a bare work function of 4.33 eV for PaIr₃ and Ir–O nearest across (its joined cell's furthest atom, of Ir, moved 0.66 Å)", "another pair of endings ties with the first, in this ranking or in the potential's alone, so its values could have come first"], "bonding": "shortest distance across 2.42 Å (Ir–O, the film's atom first); contacts within 1.17 times their covalent radii and 0.7 Å of both atoms' shortest: Ir–O 6.1 per nm² at 2.42 Å, Ir–Al 6.1 per nm² at 2.86–3.04 Å", "structure": {"cell_A": [[0.0, 5.61, 0.0], [-5.806, 0.0, 0.0], [0.0, 0.0, 48.0]], "symbols": "O O Al Al O O Al Al O O O O Al Al O O Al Al O O O O Al Al O O Al Al O O O O Al Al O O Al Al O O O O Al Al O O Al Al O O O O Al Al O O Al Al O O O O Al Al O O Al Al O O O O Al Al O O Al Al O O Pa Ir Ir Ir Pa Ir Ir Ir Pa Ir Ir Ir Pa Ir Ir Ir Pa Ir Ir Ir Pa Ir Ir Ir", "substrate_atoms": 80, "positions_from_the_learned_potential_A": [[-1.45, 1.14, 7.28], [-1.45, 4.31, 7.3], [-2.9, 5.53, 7.54], [-1.45, 2.72, 8.12], [-2.9, 2.7, 9.13], [-2.9, 5.56, 9.36], [-1.45, 5.52, 10.32], [-2.9, 2.8, 11.01], [-1.45, 3.97, 11.11], [-1.45, 1.45, 11.21], [-2.9, 2.64, 12.96], [-0.0, 0.11, 13.09], [-1.45, 1.28, 13.13], [-2.9, 4.16, 13.9], [-1.45, 4.11, 14.88], [-1.45, 1.41, 14.99], [-2.9, 1.36, 15.97], [-1.45, 4.23, 16.74], [-2.9, 5.41, 16.78], [-0.0, 2.88, 16.91], [-1.45, 4.06, 18.66], [-1.45, 1.53, 18.79], [-2.9, 2.71, 18.83], [-1.45, 5.59, 19.6], [-2.9, 5.54, 20.58], [-2.9, 2.83, 20.69], [-1.45, 2.78, 21.67], [-2.9, 0.05, 22.44], [-1.45, 1.23, 22.48], [-1.45, 4.31, 22.61], [-2.9, 5.48, 24.38], [-5.8, 2.96, 24.5], [-1.45, 4.13, 24.51], [-2.9, 1.4, 25.3], [-1.45, 1.37, 26.3], [-1.45, 4.23, 26.4], [-5.8, 4.21, 27.37], [-1.45, 1.4, 28.18], [-5.8, 2.63, 28.19], [-0.01, 0.15, 28.26], [-4.35, 1.14, 7.28], [-4.35, 4.31, 7.3], [-5.81, 5.53, 7.54], [-4.35, 2.72, 8.12], [-5.81, 2.7, 9.13], [-5.8, 5.56, 9.36], [-4.35, 5.52, 10.32], [-5.8, 2.8, 11.01], [-4.35, 3.97, 11.11], [-4.35, 1.45, 11.21], [-5.81, 2.64, 12.96], [-2.9, 0.11, 13.09], [-4.35, 1.28, 13.13], [0.0, 4.16, 13.9], [-4.35, 4.11, 14.88], [-4.35, 1.41, 14.99], [0.0, 1.36, 15.97], [-4.35, 4.23, 16.74], [0.0, 5.41, 16.78], [-2.9, 2.88, 16.91], [-4.35, 4.06, 18.66], [-4.35, 1.53, 18.79], [0.0, 2.71, 18.83], [-4.35, 5.59, 19.6], [0.0, 5.54, 20.58], [0.0, 2.83, 20.69], [-4.35, 2.78, 21.67], [0.0, 0.05, 22.44], [-4.35, 1.23, 22.48], [-4.35, 4.31, 22.61], [-0.0, 5.48, 24.38], [-2.9, 2.96, 24.51], [-4.35, 4.13, 24.51], [-5.8, 1.4, 25.3], [-4.35, 1.36, 26.29], [-4.36, 4.24, 26.4], [-2.9, 4.21, 27.36], [-4.35, 1.39, 28.18], [-2.92, 2.65, 28.18], [-2.9, 0.15, 28.24], [-4.19, 1.25, 40.72], [-1.29, 1.25, 40.52], [-2.74, 2.66, 38.6], [-2.74, 5.46, 38.6], [-4.2, 1.25, 36.54], [-1.29, 1.26, 36.56], [-2.75, 2.66, 34.52], [-2.75, 5.47, 34.52], [-4.19, 1.28, 32.43], [-1.29, 1.26, 32.46], [-2.6, 2.53, 30.44], [-2.8, 5.38, 30.51], [-1.29, 4.06, 40.72], [-4.19, 4.05, 40.52], [-5.64, 5.46, 38.6], [-5.64, 2.66, 38.6], [-1.29, 4.06, 36.54], [-4.19, 4.06, 36.56], [-5.65, 5.47, 34.52], [-5.66, 2.66, 34.52], [-1.31, 4.06, 32.43], [-4.23, 4.09, 32.48], [-5.56, 5.4, 30.5], [-5.58, 2.66, 30.49]], "relaxed_positions_A": [[-1.45, 1.14, 7.28], [-1.45, 4.31, 7.3], [-2.9, 5.53, 7.54], [-1.45, 2.72, 8.12], [-2.9, 2.7, 9.13], [-2.9, 5.56, 9.36], [-1.45, 5.52, 10.32], [-2.9, 2.8, 11.01], [-1.45, 3.97, 11.11], [-1.45, 1.45, 11.21], [-2.9, 2.64, 12.96], [0.0, 0.11, 13.09], [-1.45, 1.28, 13.13], [-2.9, 4.16, 13.9], [-1.45, 4.11, 14.88], [-1.45, 1.41, 14.99], [-2.9, 1.36, 15.97], [-1.45, 4.23, 16.74], [-2.9, 5.41, 16.78], [0.0, 2.88, 16.91], [-1.45, 4.06, 18.66], [-1.45, 1.53, 18.79], [-2.9, 2.71, 18.83], [-1.45, 5.59, 19.6], [-2.9, 5.54, 20.58], [-2.9, 2.83, 20.69], [-1.45, 2.78, 21.67], [-2.9, 0.05, 22.44], [-1.45, 1.23, 22.48], [-1.45, 4.31, 22.61], [-2.9, 5.48, 24.37], [-5.81, 2.96, 24.49], [-1.46, 4.14, 24.54], [-2.9, 1.41, 25.3], [-1.46, 1.37, 26.29], [-1.46, 4.24, 26.42], [-5.82, 4.22, 27.4], [-1.47, 1.41, 28.18], [-5.81, 2.63, 28.19], [-0.01, 0.16, 28.28], [-4.35, 1.14, 7.28], [-4.35, 4.31, 7.3], [-5.81, 5.53, 7.54], [-4.35, 2.72, 8.12], [-5.81, 2.7, 9.13], [-5.8, 5.56, 9.36], [-4.35, 5.52, 10.32], [-5.8, 2.8, 11.01], [-4.35, 3.97, 11.11], [-4.35, 1.45, 11.21], [-5.81, 2.64, 12.96], [-2.9, 0.11, 13.09], [-4.35, 1.28, 13.13], [0.0, 4.16, 13.9], [-4.35, 4.11, 14.88], [-4.35, 1.41, 14.99], [0.0, 1.36, 15.97], [-4.35, 4.23, 16.74], [0.0, 5.41, 16.78], [-2.9, 2.88, 16.91], [-4.35, 4.06, 18.66], [-4.35, 1.53, 18.79], [0.0, 2.71, 18.83], [-4.35, 5.59, 19.6], [0.0, 5.54, 20.58], [0.0, 2.83, 20.69], [-4.35, 2.78, 21.67], [0.0, 0.05, 22.44], [-4.35, 1.23, 22.48], [-4.35, 4.31, 22.61], [-0.01, 5.49, 24.37], [-2.91, 2.96, 24.49], [-4.36, 4.13, 24.54], [-5.82, 1.41, 25.3], [-4.36, 1.37, 26.26], [-4.37, 4.24, 26.41], [-2.92, 4.23, 27.39], [-4.37, 1.41, 28.1], [-2.94, 2.66, 28.22], [-2.93, 0.17, 28.24], [-4.09, 1.21, 40.82], [-1.19, 1.21, 40.63], [-2.64, 2.62, 38.7], [-2.64, 5.42, 38.7], [-4.1, 1.22, 36.64], [-1.19, 1.22, 36.66], [-2.66, 2.63, 34.62], [-2.65, 5.43, 34.62], [-4.09, 1.23, 32.52], [-1.22, 1.23, 32.64], [-2.51, 2.52, 30.6], [-2.64, 5.38, 30.67], [-1.19, 4.02, 40.82], [-4.09, 4.02, 40.63], [-5.54, 5.42, 38.7], [-5.54, 2.62, 38.7], [-1.2, 4.02, 36.64], [-4.1, 4.02, 36.66], [-5.56, 5.43, 34.63], [-5.56, 2.63, 34.62], [-1.2, 4.03, 32.53], [-4.14, 4.05, 32.64], [-5.44, 5.34, 30.63], [-5.5, 2.61, 30.66]], "largest_force_eV_per_A": 0.05}, "run_times": ["structure search with the learned potential PET-MAD and D3 (104 atoms): 203 s on 16 vCPUs (Intel Xeon).", "r²SCAN+rVV10 potentials and edges of a bulk crystal in our DFT code (10 atoms): 5 s on 16 vCPUs (Intel Xeon).", "HSE06 band edges of a bulk crystal in our DFT code (10 atoms): 27 s on 16 vCPUs (Intel Xeon).", "r²SCAN+rVV10 relaxation of a slab in our DFT code, 6 runs (24 to 104 atoms): 92 to 1,682 s each on 16 vCPUs (AMD EPYC).", "r²SCAN+rVV10 single point of a slab in our DFT code, 6 runs (24 to 104 atoms): 63 to 1,564 s each on 16 vCPUs (AMD EPYC, Intel Xeon).", "r²SCAN+rVV10 relaxation of a slab in our DFT code (80 atoms): 48 s on 16 vCPUs (AMD EPYC).", "r²SCAN+rVV10 single point of a slab in our DFT code (80 atoms): 41 s on 16 vCPUs (AMD EPYC)."]}